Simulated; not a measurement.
{"material": "I4/mmm TaNi₂(001) on I4/mcm Ba₃TiS₅(001)", "family": "metals on semiconductors and insulators", "design": {"substrate": "Ba3TiS5", "film": "TaNi2", "fit": 1}, "method": "One abrupt interface between two stoichiometric slabs in vacuum, at 0 K, with the film strained to the substrate. Indices are on the axes of each space group's standard setting. Each crystal was relaxed beforehand in r²SCAN+rVV10 in VASP. The learned potential PET-MAD ranked its faces and endings, and with D3 chose the arrangement, and but for magnetic metals and some other magnets set the film's thinning and inner displacements and each slab's far face, which DFT holds as they are. r²SCAN+rVV10 in our DFT code (PAW, 480 eV, dipole correction) relaxed up to 6 Å on each side of the interface, and the same atoms of each slab alone, for up to three pairs of endings. The values are those of the pair with the highest work of separation less the cost of its two cuts, which is the potential's less what the bare slabs gain in DFT. Band edges are those of the unstrained bulk crystals in HSE06, plus any spin–orbit shift from r²SCAN in VASP, lined up by the atoms' potentials in each slab's middle, and followed to the interface along any field there.", "check_against_measurements": {"summary": "The barriers were compared with published measurements on 249 pairs, whatever face was measured and with a pair's two barriers related by its measured gap, and were 0.45 eV off for electrons and 0.53 for holes (root mean square), with the largest misses on wide gaps. Their differences between two substrates under one metal beat predicting none, though for electrons only narrowly without the gaps of over 5 eV, but those between two metals on one substrate didn't: they were 0.44 eV off against 0.38, though 70% of those measured at 0.2 eV or more had the right sign. The works were compared with those of 62 pairs, mostly from liquid drops on ceramics or glass and then raised by 28% (the median by which the solid metals' calculated surface energies exceed their liquids' measured surface tensions), and were 0.76 J/m² too high on average, most of all on nitrides, SiC and diamond, and their differences were worse than predicting none (1.04 against 0.54 J/m²). The dipole is unchecked. Where two metals' barriers were calculated to differ by 0.65 eV or more, the measured difference was typically a third of that, so a ranking of metals is the calculation's, and may not hold in real contacts. The 25 electron barriers that were calculated at 0.6 eV or less, with 1.5 eV or more for holes, were 0.5 eV too low on average. About a fifth of the library was added after this comparison: most of its magnets, ordered alloys and semimetals, every crystal of over 24 atoms, and those with Pr, Nd or a noble gas. Eleven electron barriers with those metals, seven of them Cr's, were then 0.77 eV off, or 0.43 without Cr on BN, which was 2.2 eV too low. Three more were stopped unfinished.", "properties": {"electron barrier": {"bar": "missed, with an error in a change of substrate of 0.63 eV, against a bar of 0.40 and 1.31 for predicting no change", "least_change_taken_as_resolved": "0.65 eV"}, "hole barrier": {"bar": "missed, with an error in a change of substrate of 0.80 eV, against a bar of 0.40 and 1.71 for predicting no change", "least_change_taken_as_resolved": "0.8 eV"}}, "failed": {"a barrier's change between two metals on one substrate": "an error of 0.44 eV, against a bar of 0.40 and 0.38 for predicting no change", "work of separation": "an error in a change of 1.04 J/m², against a bar of 0.45 and 0.54 for predicting no change"}}, "known_limit": "Against measurements of liquid metals on crystals with a gap, this method's works of separation did worse than predicting no change. They are those of ideal, clean faces, and can be many times the measured ones, above all on diamond, SiC and nitrides. Our DFT code often warns that a k-mesh, which is shifted off Γ, lacks the crystal's symmetry. For 107 bulk crystals with that warning, the HSE06 gaps were within 0.1 eV of VASP's. Its effect on the slabs is untested.", "warnings": ["Nothing tests how far the two crystals would react in time, or whether this interface could be grown. Other faces, endings or oxygen contents can give very different values."], "caution": "Some of these results are doubtful; see the notes after them.", "substrate": {"formula": "Ba3TiS5", "space_group": "I4/mcm", "lattice_lengths_A": [8.427, 8.427, 13.868], "face": "(001)", "cells_in_the_ending": 1, "outer_planes_before_relaxing": "Ba₂S, S₄ at 2.1 Å (the cut goes through a plane of Ba₄S₂, and leaves it partly filled, with Ba₂S)", "on_the_relaxed_bare_face": "each element's outermost atom lies at a depth of 0.0 Å for S, 1.4 Å for Ba and 4.8 Å for Ti", "hse06_gap_eV": 2.2, "r2scan_rvv10_gap_without_spin_orbit_coupling_eV": 1.65, "spin_orbit_coupling_included": true, "bare_ionisation_energy_eV": 5.61, "bare_electron_affinity_eV": 3.41}, "film": {"formula": "TaNi2", "space_group": "I4/mmm", "lattice_lengths_A": [3.135, 3.135, 7.807], "face": "(001)", "cells_in_the_ending": 1, "outer_planes_before_relaxing": "Ni, Ta at 1.3 Å, Ni at 2.6 Å", "on_the_relaxed_bare_face": "each element's outermost atom lies at a depth of 0.0 Å for Ni and 1.4 Å for Ta", "note": "The lattice lengths are the unstrained crystal's, and the bare levels the strained film's.", "bare_work_function_eV": 4.99}, "fit": "8 cells of TaNi₂(001) on 1 of Ba₃TiS₅(001), with [110] along [100], in 71.0 Å² and 126 atoms; the film is strained by −5.0% and −5.0% in the plane and +4.3% along its normal", "values": {"electron_barrier_eV": 0.58, "hole_barrier_eV": 1.62, "work_of_separation_J_per_m2": 1.33, "shortest_distance_across_A": 2.3, "interface_dipole_eV": 1.0}, "standard_errors": {}, "definitions": {"electron_barrier_eV": "The substrate's conduction edge less the Fermi level.", "hole_barrier_eV": "The Fermi level less the substrate's valence edge.", "work_of_separation_J_per_m2": "The energy to part the interface into two relaxed slabs, with the film still strained.", "shortest_distance_across_A": "The shortest distance between an atom of the substrate and one of the film.", "interface_dipole_eV": "How far joining raises the film's levels against the substrate's, from where a common vacuum level puts them."}, "search": ["the learned potential PET-MAD, with D3's dispersion, relaxed 32 placings, and has a work of separation of 1.33 J/m² for this one", "Ba₃TiS₅ ends, before relaxing and in one cell of its face, in Ba₂S, S₄ at 2.1 Å (the cut goes through a plane of Ba₄S₂, and leaves it partly filled, with Ba₂S)", "TaNi₂ ends, before relaxing and in one cell of its face, in Ni, Ta at 1.3 Å, Ni at 2.6 Å"], "other_endings": [], "bonding": "shortest distance across 2.30 Å (Ni–S, the film's atom first); contacts within 1.17 times their covalent radii and 0.7 Å of both atoms' shortest: Ni–S 5.6 per nm² at 2.30–2.33 Å, Ta–S 1.4 per nm² at 2.77 Å, Ni–Ba 2.8 per nm² at 3.15–3.28 Å", "structure": {"cell_A": [[8.427, 0.0, 0.0], [0.0, 8.427, 0.0], [0.0, 0.0, 48.0]], "symbols": "Ba Ba S S S S S Ba Ba Ti Ti S S S S Ba Ba Ba Ba S S S S S S Ba Ba Ti Ti S S S S Ba Ba Ba Ba S S S S S S Ba Ba Ti Ti S S S S Ba Ba S Ni Ta Ni Ni Ta Ni Ni Ta Ni Ni Ta Ni Ni Ta Ni Ni Ta Ni Ni Ta Ni Ni Ta Ni Ni Ta Ni Ni Ta Ni Ni Ta Ni Ni Ta Ni Ni Ta Ni Ni Ta Ni Ni Ta Ni Ni Ta Ni Ni Ta Ni Ni Ta Ni Ni Ta Ni Ni Ta Ni Ni Ta Ni Ni Ta Ni Ni Ta Ni Ni Ta Ni", "substrate_atoms": 54, "positions_from_the_learned_potential_A": [[3.47, 6.87, 7.0], [1.35, 3.05, 7.11], [3.98, 4.1, 6.72], [1.26, 5.57, 8.9], [2.66, 0.92, 8.86], [7.3, 2.8, 9.05], [5.56, 7.11, 9.11], [4.33, 4.19, 10.31], [8.39, 0.0, 10.6], [4.16, 8.4, 10.29], [0.04, 4.24, 10.29], [2.99, 7.15, 11.73], [1.36, 3.02, 11.65], [5.36, 1.31, 11.65], [7.19, 5.41, 11.72], [7.07, 2.85, 13.79], [1.36, 5.57, 13.79], [5.57, 7.07, 13.79], [2.85, 1.36, 13.79], [0.0, 0.0, 13.79], [4.21, 4.21, 13.79], [5.47, 1.26, 15.9], [7.17, 5.47, 15.9], [2.96, 7.17, 15.9], [1.26, 2.96, 15.9], [0.0, 0.0, 17.26], [4.21, 4.21, 17.26], [0.0, 4.21, 17.26], [4.21, 0.0, 17.26], [7.17, 2.96, 18.61], [5.47, 7.17, 18.61], [1.26, 5.47, 18.61], [2.96, 1.26, 18.61], [2.85, 7.07, 20.72], [5.57, 1.36, 20.72], [1.36, 2.85, 20.72], [7.07, 5.57, 20.72], [4.21, 4.21, 20.72], [0.0, 0.0, 20.72], [1.27, 5.45, 22.79], [2.94, 1.23, 22.79], [7.25, 2.96, 22.85], [5.39, 7.17, 22.85], [4.26, 4.19, 23.92], [8.37, 8.4, 23.92], [4.14, 0.02, 24.26], [0.06, 4.23, 24.26], [2.72, 7.34, 25.66], [1.48, 3.1, 25.64], [5.41, 1.4, 25.46], [7.23, 5.61, 25.48], [1.06, 5.51, 27.6], [3.2, 1.33, 27.6], [3.89, 4.31, 29.12], [6.04, 4.35, 41.28], [6.04, 6.45, 39.9], [6.05, 4.35, 38.45], [6.05, 6.46, 37.15], [6.05, 4.35, 35.78], [6.04, 2.24, 34.4], [6.11, 4.34, 33.11], [6.04, 6.48, 31.67], [5.96, 4.38, 30.23], [1.83, 4.35, 41.28], [1.83, 6.45, 39.9], [1.83, 4.35, 38.45], [1.83, 6.46, 37.15], [1.84, 4.35, 35.78], [1.84, 2.21, 34.4], [1.8, 4.31, 33.08], [1.79, 6.45, 31.67], [1.93, 4.25, 30.34], [3.94, 2.24, 41.28], [3.94, 4.34, 39.9], [3.94, 2.24, 38.45], [3.94, 4.35, 37.15], [3.94, 2.24, 35.78], [3.96, 0.15, 34.43], [3.94, 2.22, 33.09], [3.97, 4.37, 31.79], [4.0, 2.34, 30.36], [6.04, 0.13, 41.28], [6.04, 2.24, 39.9], [6.05, 0.14, 38.45], [6.05, 2.24, 37.15], [6.05, 0.14, 35.78], [6.02, 6.45, 34.4], [6.02, 0.13, 33.12], [6.09, 2.23, 31.68], [6.1, 0.16, 30.27], [8.15, 2.24, 41.28], [8.15, 4.34, 39.9], [8.15, 2.24, 38.45], [8.16, 4.35, 37.15], [8.16, 2.24, 35.78], [8.18, 0.16, 34.39], [8.15, 2.32, 33.12], [8.14, 4.35, 31.55], [8.2, 2.18, 30.28], [1.83, 0.13, 41.28], [1.83, 2.24, 39.9], [1.83, 0.14, 38.45], [1.83, 2.24, 37.15], [1.84, 0.14, 35.78], [1.81, 6.42, 34.4], [1.9, 0.09, 33.1], [1.82, 2.19, 31.7], [1.75, 0.08, 30.31], [3.94, 6.45, 41.28], [3.94, 0.13, 39.9], [3.94, 6.46, 38.45], [3.94, 0.14, 37.15], [3.94, 6.46, 35.78], [3.95, 4.37, 34.39], [3.9, 6.51, 33.09], [3.95, 0.12, 31.56], [3.9, 6.39, 30.24], [8.15, 6.45, 41.28], [8.15, 0.13, 39.9], [8.15, 6.46, 38.45], [8.16, 0.14, 37.15], [8.16, 6.46, 35.78], [8.17, 4.38, 34.43], [8.12, 6.44, 33.1], [8.14, 0.15, 31.73], [8.1, 6.55, 30.31]], "relaxed_positions_A": [[3.47, 6.87, 7.0], [1.35, 3.05, 7.11], [3.98, 4.1, 6.72], [1.26, 5.57, 8.9], [2.66, 0.92, 8.86], [7.3, 2.8, 9.05], [5.56, 7.11, 9.11], [4.33, 4.19, 10.31], [8.39, 0.0, 10.6], [4.16, 8.4, 10.29], [0.04, 4.24, 10.29], [2.99, 7.15, 11.73], [1.36, 3.02, 11.65], [5.36, 1.31, 11.65], [7.19, 5.41, 11.72], [7.07, 2.85, 13.79], [1.36, 5.57, 13.79], [5.57, 7.07, 13.79], [2.85, 1.36, 13.79], [0.0, 0.0, 13.79], [4.21, 4.21, 13.79], [5.47, 1.26, 15.9], [7.17, 5.47, 15.9], [2.96, 7.17, 15.9], [1.26, 2.96, 15.9], [0.0, 0.0, 17.26], [4.21, 4.21, 17.26], [0.0, 4.21, 17.26], [4.21, 0.0, 17.26], [7.17, 2.96, 18.61], [5.47, 7.17, 18.61], [1.26, 5.47, 18.61], [2.96, 1.26, 18.61], [2.85, 7.07, 20.72], [5.57, 1.36, 20.72], [1.36, 2.85, 20.72], [7.07, 5.57, 20.72], [4.21, 4.21, 20.72], [0.0, 0.0, 20.72], [1.28, 5.45, 22.8], [2.94, 1.24, 22.79], [7.25, 2.96, 22.83], [5.39, 7.17, 22.83], [4.27, 4.18, 23.94], [8.37, 8.4, 23.93], [4.15, 0.02, 24.25], [0.06, 4.23, 24.25], [2.71, 7.35, 25.63], [1.49, 3.11, 25.63], [5.44, 1.39, 25.44], [7.22, 5.61, 25.45], [1.04, 5.54, 27.6], [3.22, 1.33, 27.61], [3.88, 4.32, 29.08], [6.04, 4.34, 41.33], [6.04, 6.44, 39.95], [6.04, 4.34, 38.49], [6.05, 6.45, 37.2], [6.05, 4.34, 35.83], [6.04, 2.25, 34.39], [6.07, 4.35, 33.12], [6.06, 6.5, 31.68], [5.9, 4.37, 30.24], [1.83, 4.34, 41.33], [1.83, 6.44, 39.95], [1.83, 4.34, 38.49], [1.83, 6.45, 37.2], [1.83, 4.34, 35.83], [1.85, 2.23, 34.4], [1.82, 4.32, 33.1], [1.79, 6.46, 31.7], [1.96, 4.27, 30.34], [3.93, 2.23, 41.33], [3.93, 4.34, 39.95], [3.94, 2.23, 38.49], [3.94, 4.34, 37.2], [3.94, 2.23, 35.83], [3.94, 0.14, 34.39], [3.94, 2.23, 33.1], [3.97, 4.37, 31.84], [3.97, 2.38, 30.37], [6.04, 0.12, 41.33], [6.04, 2.23, 39.95], [6.04, 0.13, 38.49], [6.05, 2.24, 37.2], [6.05, 0.13, 35.83], [6.03, 6.45, 34.39], [6.05, 0.14, 33.15], [6.11, 2.2, 31.69], [6.05, 0.15, 30.19], [8.15, 2.23, 41.33], [8.15, 4.34, 39.95], [8.15, 2.23, 38.49], [8.15, 4.34, 37.2], [8.15, 2.23, 35.83], [8.16, 0.13, 34.4], [8.16, 2.24, 33.15], [8.14, 4.33, 31.62], [8.23, 2.22, 30.19], [1.83, 0.12, 41.33], [1.83, 2.23, 39.95], [1.83, 0.13, 38.49], [1.83, 2.24, 37.2], [1.83, 0.13, 35.83], [1.82, 6.43, 34.4], [1.84, 0.11, 33.13], [1.79, 2.18, 31.71], [1.81, 0.05, 30.28], [3.93, 6.44, 41.33], [3.93, 0.12, 39.95], [3.94, 6.45, 38.49], [3.94, 0.13, 37.2], [3.94, 6.45, 35.83], [3.94, 4.34, 34.42], [3.92, 6.48, 33.12], [3.96, 0.13, 31.62], [3.87, 6.33, 30.24], [8.15, 6.44, 41.33], [8.15, 0.12, 39.95], [8.15, 6.45, 38.49], [8.15, 0.13, 37.2], [8.15, 6.45, 35.83], [8.17, 4.35, 34.39], [8.13, 6.44, 33.13], [8.13, 0.14, 31.67], [8.13, 6.48, 30.3]], "largest_force_eV_per_A": 0.064}, "notes_on_the_results": {"warnings": ["Ba₃TiS₅'s bare levels, and so the dipole, are those of its partly filled plane, and may be far from a real surface's. So may the line-up, where the crystals hardly bond.", "The joined cell has rearranged, moving an atom of S in Ba₃TiS₅ by 1.5 Å, and another search could end elsewhere.", "Alone, the slab of Ba₃TiS₅ has rearranged, moving an atom of S by 1.9 Å. Its bare levels are that slab's, and the work is measured against it."]}, "run_times": ["structure search with the learned potential PET-MAD and D3 (126 atoms): 299 s on 16 vCPUs (AMD EPYC).", "r²SCAN+rVV10 potentials and edges of a bulk crystal in our DFT code (18 atoms): 9 s on 16 vCPUs (AMD EPYC).", "HSE06 band edges of a bulk crystal in our DFT code (18 atoms): 25 s on 16 vCPUs (Intel Xeon).", "r²SCAN+rVV10 relaxation of a slab in our DFT code, 3 runs (54 to 126 atoms): 64 to 600 s each on 16 vCPUs (AMD EPYC).", "r²SCAN+rVV10 single point of a slab in our DFT code, 3 runs (54 to 126 atoms): 65 to 465 s each on 16 vCPUs (AMD EPYC)."]}